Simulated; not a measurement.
{"reaction": "TaH3I2 + H2 → TaH4I + HI", "what": "Hydrogenolysis in the gas: one H of H2 takes the place of I on Ta, and that leaves with the other.", "about": "One reaction of two uncharged molecules in the gas. The first is a precursor for atomic layer or chemical vapour deposition, a fragment of one or the product of its earlier exchanges, and the other a co-reactant, etchant, by-product or radical that it may meet. Such reactions run where doses overlap, and are only analogues of those on a surface. The reaction was listed by rule, so the same pair may react faster in another way, and its molecules may never have been made. Each is taken as a monomer, though some, such as BH3 and many of Al's, dimerise. Formulas show which atoms are joined, and no multiple bonds.", "method": {"program": "PySCF 2.15.1, in Gaussian basis sets with density fitting. Elements beyond Kr have scalar-relativistic core potentials, and lighter ones no relativity.", "search": "The learned potential OrbMol-v2 searched each molecule's shapes, conformers and spins. It sought the path from random guesses with the bonds half made, and by drawing the free molecules together, and followed each saddle down on both sides. Isomers of one complex are taken to interconvert freely.", "structures": "The lowest few forms of each molecule and the lowest path's saddles were relaxed in ωB97X-D3(BJ), in def2-TZVP with def2-SVP on C and H. So were that path's intermediates, and the reactants' complex and the deepest one where the potential binds them by over 34 kJ/mol, in one whole spin. That functional also gave the harmonic vibrations (by finite differences), the dipoles, the Mayer bond orders and the Hirshfeld charges, whose free atoms are spherical, spin-restricted Hartree–Fock ones.", "energies": "Single points on those structures in def2-TZVPD, with no counterpoise correction. ωB97M-V is the main method, and each molecule has the spin that is lowest in it. Open shells are unrestricted, and so is a singlet saddle, pair's complex or molecule with a partly filled d shell, where ωB97X-D3(BJ) finds that lower. Those states were tested for stability only in that functional, from which the others start. The d⁰ molecules of Cr, Ru and Os were tested too, unless a doubt says otherwise, but are taken as open shells only where all four functionals prefer that by 8 kJ/mol or more, since exact exchange favours it. Other singlet molecules are restricted and untested. r²SCAN has no exact exchange, and usually puts barriers too low. Spin–orbit coupling is left out, but for the levels of free O, OH and halogen atoms, which are from separate first-order PBE0 runs in our DFT code.", "CCSD(T)": "On restricted Hartree–Fock orbitals with a frozen core, in def2-TZVPP, plus MP2's change on going to def2-QZVPP. It isn't extrapolated to a complete basis. Transition metals' outer s and p shells, and the d shells of Ga to Br and In to I, are correlated in these valence bases with no counterpoise correction, which overbinds their saddles and complexes (by up to 26 kJ/mol, or 39%, in a few tests in MP2).", "thermal_terms": "Ideal gases at 1 bar, of rigid rotors with unscaled harmonic vibrations, each in one conformer. The entropy of modes under about 100 cm⁻¹ is damped by Grimme's formula. All the methods share these terms.", "rates": "Transition-state theory from the free reactants over each saddle, with Eckart's tunnelling. That is in series with their meeting, as hard spheres 5 Å across, and with the products' parting, by detailed balance with such a meeting (or for a single product, with its falling apart at kT/h). They're forward rates, in the limit of high pressure, with any complex in a steady state. An error of 10 kJ/mol changes one eightfold at 300 °C. The shared entropies' error can be tenfold too, and isn't in the spread."}, "known_errors": ["Against measurements on small molecules, ωB97M-V missed three of our five marks. Its reaction enthalpies are off by 7 kJ/mol on average (8%) in 27 cases with no transition metal, which passed, and by 20 (24%) in 14 with one, which missed. Its 16 rates of abstraction are off threefold on average, which passed. Its 12 other rates are off twentyfold, and their changes between like cases by 106%, which missed. The worst are its only two of transition metals: Ti(NMe2)4 with NH3 is ten million times too slow, for no known reason, and Fe(CO)4 with H2, which changes spin, 20,000 times too fast. Its 20 activation energies are off by 7 kJ/mol (42%), which missed. In that order CCSD(T), which lacks that Ti case, is off by 6%, 16%, elevenfold, eightfold and 21%. Four more cases have no calculated rate. Nearly all the rates are of silanes and germanes, and none is of Mo, W, Ru, Rh or Ir, nor of an exchange between centres, a silylation, an addition to an oxo or a transfer of O.", "In 47 random cases with a rate, most of them small, a separate search from other random starts gave one over ten times higher in 1 (2%), by 300,000 times, and over ten times lower in 2.", "DFT refines only the potential's lowest saddle for a stage, unless that fails. "], "molecules": {"TaH3I2": {"spin": "singlet", "reacting_bonds": ["Ta–I 2.59 Å, order 1.25"], "charges_e": ["Ta +0.38"], "dipole_D": 1.71, "symmetry_number": 2}, "H2": {"spin": "singlet", "reacting_bonds": ["H–H 0.76 Å, order 1.00"], "dipole_D": 0.0, "symmetry_number": 2}, "TaH4I": {"spin": "singlet", "reacting_bonds": ["Ta–H 1.75 Å, order 0.97"], "charges_e": ["Ta +0.52"], "dipole_D": 1.76, "symmetry_number": 4}, "HI": {"spin": "singlet", "reacting_bonds": ["H–I 1.61 Å, order 0.99"], "dipole_D": 0.51, "symmetry_number": 1}}, "reaction_enthalpy_at_298_K_kJ_mol": {"ωB97M-V": 169.1, "PW6B95-D3(BJ)": 184.4, "PBE0-D3(BJ)": 182.2, "r²SCAN-D4": 188.2, "CCSD(T)": 193.8, "range": "24.7 kJ/mol, 13% of their mean size", "signs": "agree"}, "of_which_zero_point_kJ_mol": -0.6, "reaction_entropy_at_298_K_J_mol_K": 23.0, "ωB97M-V_reaction_free_energy_at_1_bar_kJ_mol": {"100 °C": 160.2, "200 °C": 157.4, "300 °C": 154.7, "400 °C": 152.0}, "paths": [{"whole_spin": "singlet", "tries": 64, "path": "The lowest found. A lower one may exist.", "stages": [{"no_barrier": "On the potential the free products can fall together into the reactants' complex with no barrier. ωB97X-D3(BJ) single points at 22 places on that approach, from +10 to -211 kJ/mol over those molecules in their lowest spins, show none over 4 kJ/mol, though one between two of them wouldn't show, and that functional and basis tend to bind more than ωB97M-V does."}], "lowest_complexes_found": [{"what": "the products' complex", "enthalpy_over_the_free_reactants_at_298_K_kJ_mol": {"ωB97M-V": 130.7, "PW6B95-D3(BJ)": 134.6, "PBE0-D3(BJ)": 125.0, "r²SCAN-D4": 136.6, "range": "11.6 kJ/mol, 9% of their mean size", "signs": "agree"}, "entropy_at_298_K_J_mol_K": -112.1, "parting": ["Ta–I 2.78 Å, order 0.59", "H–H 2.94 Å, order 0.00"], "forming": ["Ta–H 1.76 Å, order 0.96", "H–I 1.62 Å, order 0.94"], "charge_on_the_first_reactants_atoms_e": 0.07}]}], "rates": {"no_saddle": "The methods enter only by the reaction's free energy, so their agreement says nothing of the rate's error.", "°C": [100, 200, 300, 400], "log10_rate_constant_cm3_per_molecule_and_s": {"ωB97M-V": [-32.1, -27.0, -23.6, -21.3], "PW6B95-D3(BJ)": [-34.2, -28.6, -25.0, -22.5], "PBE0-D3(BJ)": [-33.9, -28.4, -24.8, -22.3], "r²SCAN-D4": [-34.7, -29.1, -25.4, -22.8], "CCSD(T)": [-35.5, -29.7, -25.9, -23.2], "range": [3.4, 2.7, 2.3, 1.9]}, "ωB97M-V_log10_chance_per_collision": [-23.2, -18.2, -14.9, -12.6], "ωB97M-V_limited_at_300_°C_by": "the products' parting, so this is only a ceiling, and the need to line up can make the real rate far lower"}, "run_times": ["search over shapes, conformers and spins, with the learned potential OrbMol-v2, 4 runs (2 to 6 atoms): 7 to 18 s each on 4 vCPUs (AMD EPYC, Intel Xeon).", "ωB97X-D3(BJ) relaxations and vibrations, and single points in four functionals, in PySCF, 3 runs (6 atoms): 102 to 267 s each on 8 vCPUs (AMD EPYC, Intel Xeon).", "search for forms with the ligands in other places, with the learned potential OrbMol-v2, 2 runs (6 atoms): 24 to 30 s each on 4 vCPUs (AMD EPYC).", "ωB97X-D3(BJ) relaxations and vibrations, and single points in four functionals, in PySCF, 3 runs (2 to 6 atoms): 8 to 125 s each on 4 vCPUs (AMD EPYC, Intel Xeon).", "search for a reaction's path, with the learned potential OrbMol-v2 (8 atoms): 139 s on 16 vCPUs (AMD EPYC).", "ωB97X-D3(BJ) single points along a path, in PySCF (8 atoms): 79 s on 8 vCPUs (AMD EPYC).", "ωB97X-D3(BJ) relaxation of a complex, its vibrations, and single points in four functionals, in PySCF (8 atoms): 312 s on 8 vCPUs (AMD EPYC).", "CCSD(T) in a triple-zeta basis, and MP2 in that and a quadruple-zeta one, in PySCF, 2 runs (6 atoms): 143 to 544 s each on 8 vCPUs (AMD EPYC, Intel Xeon).", "CCSD(T) in a triple-zeta basis, and MP2 in that and a quadruple-zeta one, in PySCF, 2 runs (2 atoms): 4 to 5 s each on 4 vCPUs (AMD EPYC)."]}